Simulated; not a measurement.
{"formula": "Y2WC2", "space_group": "P4_2/mnm", "property": "orbital make-up of the electronic states", "method": {"name": "r²SCAN, with Löwdin's projections of the states", "program": "our DFT code", "known_error": "In our tests on 61 crystals, our DFT code and VASP agreed within 0.05 eV on a centre and 1 point on a share nine times in ten, but another choice of orbitals often changes a share by 10 to 60% of itself, and typically moves a centre by 0.1 eV, or by 0.3 for an early metal's d and 0.7 for a metal's p."}, "notes": ["Our DFT code projects the states on free atoms' orbitals, made orthogonal by Löwdin's method, and our own script averages over energy, so counts and shares are approximate.", "A shell's centre is the mean energy of the middle 80% of its filled states, over all its element's atoms, and its marks are the means around their 10% and 90% points. Its count includes its share of the bonds, so a formally empty shell has one too.", "Energies are from the Fermi level, and states are counted down to −17 eV. A shell may have gaps between its marks, so its centre is a mean and needn't be a level. Weight in a distant band can pull a mark far out, and the centre too.", "Densities of states are of both spins, and are converged to about 5%, except beside narrow peaks and in dips. Those at the Fermi level are averaged over about 0.1 eV, so beside a steep edge they take in its tail.", "The rest of the states lies in shells that aren't named, such as most elements' outer s, or in no orbital, as between the atoms. Most metals' empty p shells aren't projected on, so their neighbours' counts and shares take in part of that weight.", "The d shell of Y is wide enough to take in part of the neighbours' states, so its weight in the filled states and at the Fermi level can be too high.", "These states are calculated without spin–orbit coupling, which would split W 5d."], "values": {"filled_shells": {"Y 4d": {"electrons_per_atom": 2.1, "centre_eV": null, "lower_mark_eV": null, "upper_mark_eV": -0.5}, "W 5d": {"electrons_per_atom": 4.7, "centre_eV": -3.37, "lower_mark_eV": null, "upper_mark_eV": -0.8}, "C 2p": {"electrons_per_atom": 3.3, "centre_eV": -3.61, "lower_mark_eV": -5.2, "upper_mark_eV": -2.1}}, "states_at_the_fermi_level_per_eV_per_atom": 0.38, "mean_states_per_eV_per_atom_in_ranges_from_the_fermi_level": {"−1.5 to 0 eV": 0.44, "−0.3 to 0 eV": 0.28, "0 to 0.3 eV": 0.48, "0 to 1.5 eV": 0.42}, "shares_at_the_fermi_level_percent": {"Y 4d": 46, "W 5d": 30, "C 2p": 10, "the rest": 14}, "states_at_the_fermi_level_per_eV_per_atom_of_its_element": {"Y 4d": 0.44, "W 5d": 0.56, "C 2p": 0.093}}, "structure": {"cell": {"a": 5.727, "c": 9.893}, "sites": [["Y", "8j", 0.1996, 0.1996, 0.3425], ["W", "4f", 0.1778, 0.1778, 0], ["C", "4c", 0, 0.5, 0], ["C", "4e", 0, 0, 0.1526]], "relaxed_in": "r²SCAN", "starting_structure": "a guess, made by putting other elements into another crystal's structure, and relaxing or resizing it with learned potentials"}, "ground_state": {"method": "r²SCAN", "program": "our DFT code", "energy_above_hull_meV_per_atom": 0, "magnetic_order": "none"}, "notes_on_the_results": {"notes": ["Part of Y 4d lies far down, among the s bands, which pull its lower mark down to −8.4 eV, and can pull its centre too, which comes out at −2.60 eV, so neither is given as a value.", "Part of W 5d lies far down, among the s bands, which pull its lower mark down to −8.0 eV, so that isn't given as a value.", "Within 1.5 eV of the Fermi level the density of states, per eV and atom and averaged over about 0.1 eV, is highest (0.79) at −1.10 eV. It stays above half of that from −1.33 to −0.73 eV. Within 1.5 eV of the Fermi level it is lowest (0.22) at −1.45 eV."]}, "run_times": {"this_property": ["Our DFT code, r²SCAN single point with density of states (20 atoms, 144 k-points, 1,008-point k-mesh for the density of states): 33 s on 16 vCPUs (AMD EPYC)."]}}